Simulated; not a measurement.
{"subject": "a clean grain boundary", "material": "WC (WC type)", "boundary": "(21-34) twin boundary", "method": "Plane-wave PAW DFT in our DFT code, at 0 K, without vibrations or spin–orbit coupling. The cell is a periodic bicrystal of 88 atoms, with two equivalent boundaries about 13 Å apart. r²SCAN relaxed its atoms (to 0.01 eV/Å, from a shaken start in place of the program's test for saddles) and its third vector, with the other two held at r²SCAN's bulk lattice. The boundary's energy is the bicrystal's excess over the perfect crystal, on the same k-points in the plane. The work of separation is the energy to part one boundary into two faces in the same repeat, so it has no plastic work and no larger reconstruction. The faces are as the cut leaves them, and may keep part of the boundary. r²SCAN relaxed the faces on a coarser mesh, and their energy is on the bicrystal's. The values in PBEsol and RPBE are single points on r²SCAN's structures, scaled evenly to each method's own bulk volume. The bicrystal's mesh has 90 k-points, a Gaussian smearing of 0.15 eV is extrapolated to none, and the smooth cutoff's middle is 450 eV in r²SCAN, 450 eV in PBEsol and 450 eV in RPBE. The search for lower electronic states was on for these energies.", "search": "Potentials only proposed the structures. 2,058 trials, many with annealing, varied the grains' slide and the boundary's number of atoms, in repeats of up to 2 coincidence cells, at the crystal's own composition. Most ran on the learned potential NEP89, and the learned potential PET-MAD ranked the best. The first two searches, which were independent, ended on the same energy. r²SCAN relaxed 4 candidates, and this is the lowest that ended soundly, or the simplest within 0.003 J/m² plus 0.7% of it. The cut is the weakest that the potential found among 79 flat and wavy ones, with the two weakest compared in r²SCAN.", "lab_check": "Our energies of conducting compounds' boundaries have no lab check, as we found no usable measurement.", "our_tests": "These are of samples from all our crystals. Of 62 boundaries searched again, about three times as long and from other seeds, 4 fell by 3 to 5% in energy and no other by over 1%. In 30, grains 1.7 times as thick changed the energy by 1.3% on average (at most 6.5%), and the excess volume by 0.03 Å (10% of its mean). Relaxing 13 again, with no symmetry and the program's own tolerances and test for saddles, left 12 within 0.5%, while one grain of the other transformed. On six, VASP's r²SCAN was within 3% of our DFT code's in the work of separation, and in the energy within 4%, or 0.003 J/m² for a twin of 0.02.", "doubts": ["Its work of separation is an upper bound, as a larger repeat or a further search may find a weaker cut.", "Some of these results are doubtful; see the notes after them."], "geometry": {"relation": "The upper grain is the lower one turned by 180° about the boundary's normal.", "disorientation_deg": 92, "lower_grain's_directions": {"x": "[01-1-1]"}, "r²SCAN_lattice_constants_A": [2.913, 2.913, 2.836], "in_series": ["twins by 180° about the boundary's normal"]}, "boundary_energy_J_m2": {"r²SCAN": 4.12, "PBEsol": 4.131, "RPBE": 3.794}, "work_of_separation_J_m2": {"r²SCAN": 4.78, "PBEsol": 5.2, "RPBE": 4.04}, "agreement": "The methods agree on the sign of the boundary's energy, and span 8% of r²SCAN's value. The methods agree on the sign of the work of separation, and span 24% of r²SCAN's value.", "r²SCAN_plain_faces": {"about": "r²SCAN relaxed the perfect crystal's slab, 14 Å thick or more and in its smallest repeat, at the flat cut on this plane that the potential found weakest. Where the grains' planes differ, it's the mean of their two slabs. The work to those faces is the work of that cleaving less the boundary's energy.", "work_of_cleaving_the_perfect_crystal_J_m2": 8.89, "work_of_separation_to_those_faces_J_m2": 4.77}, "r²SCAN_form": {"about": "A bond joins unlike atoms within 2.75 Å, so any between like atoms go uncounted. An atom is disturbed if its nearest shells, of twelve or more atoms, lie, as a root mean square, over a tenth of the shortest bond from their places in either grain. A hole's radius is the distance from its middle to the nearest nucleus. Counts are for one boundary.", "excess_volume_A3_per_A2": 0.21, "repeat_in_coincidence_cells": 1, "repeat's_area_A2": 36.6, "the_boundary's_plane_is": "no mirror or glide plane", "disturbed_atoms_per_nm2": 43.7, "net_bonds_missing_per_nm2": 13.7, "bonds_cut_in_separation_per_nm2": 19.1, "shortest_distances_A": {"bicrystal": {"C–C": 1.53, "C–W": 1.98, "W–W": 2.55}, "bulk": {"C–C": 2.84, "C–W": 2.2, "W–W": 2.84}}, "roomiest_hole's_radius_A": {"bicrystal": 1.96, "bulk": 1.82}}, "r²SCAN_sites": {"about": "The 12 most disturbed of the boundary's unlike sites, and then the bulk's.", "columns": ["element", "height_over_the_boundary_A", "in_each_repeat", "bonds", "shortest_bond_A", "mean_bond_A", "voronoi_volume_A3", "bader_charge_e"], "rows": [["W", -0.64, 1, 5, 2.02, 2.12, 10.7, 1.15], ["C", -0.27, 1, 4, 1.98, 2.09, 9.8, -1.12], ["W", 0.4, 1, 5, 2.11, 2.18, 10.8, 1.23], ["C", -0.82, 1, 6, 2.17, 2.27, 11.7, -1.39], ["W", -0.99, 1, 5, 2.2, 2.24, 11.9, 1.26], ["C", 0.46, 1, 6, 2.11, 2.25, 11.2, -1.44], ["W", 0.92, 1, 5, 1.98, 2.15, 11.4, 1.38], ["C", 1.07, 1, 5, 2.11, 2.2, 9.8, -1.08], ["C", 1.76, 1, 5, 2.11, 2.14, 11.0, -1.39], ["W", -1.57, 1, 6, 2.16, 2.24, 10.8, 1.42], ["C", -1.42, 1, 6, 2.17, 2.2, 10.7, -1.51], ["W", 1.99, 1, 5, 2.12, 2.19, 11.7, 1.28], ["W", "bulk", null, 6, 2.2, 2.2, 10.4, 1.49], ["C", "bulk", null, 6, 2.2, 2.2, 10.4, -1.49]]}, "r²SCAN_other_forms": [{"repeat_in_coincidence_cells": 2, "boundary_energy_J_m2": 4.327, "excess_volume_A3_per_A2": 0.33}, {"repeat_in_coincidence_cells": 1, "boundary_energy_J_m2": 4.346, "excess_volume_A3_per_A2": 0.41}], "r²SCAN_structure": {"about": "The relaxed bicrystal, in Cartesian Å. One boundary lies at z = 12.73, and the other at about 0.", "cell": [[5.787, 0.0, 0.0], [-1.389, 6.328, 0.0], [0.0, 0.0, 25.451]], "atoms": ["W 0.25 3.94 0.40", "C -1.16 5.51 0.46", "W 2.58 5.70 0.92", "C 2.43 1.11 1.07", "W 0.23 1.21 1.43", "C 4.69 2.91 1.76", "W 2.59 3.06 1.99", "C 1.14 4.71 2.22", "W -1.04 4.85 2.63", "C 4.67 0.17 2.78", "W 2.51 0.37 3.14", "C 1.11 2.01 3.32", "W 4.73 2.18 3.75", "C 3.32 3.85 3.94", "W 1.16 4.01 4.30", "C -0.28 5.67 4.50", "W 3.34 5.83 4.88", "C 3.30 1.16 5.06", "W 1.15 1.33 5.43", "C -0.28 2.98 5.63", "W 3.35 3.14 6.01", "C 1.92 4.81 6.20", "W -0.24 4.97 6.58", "C 5.51 0.30 6.77", "W 3.34 0.46 7.15", "C 1.92 2.12 7.34", "W -0.24 2.29 7.72", "C 4.12 3.94 7.90", "W 1.94 4.12 8.28", "C 0.53 5.78 8.48", "W 4.16 5.94 8.84", "C 4.13 1.26 9.04", "W 1.97 1.43 9.44", "C 0.53 3.10 9.63", "W 4.17 3.24 9.97", "C 2.72 4.92 10.11", "W 0.51 5.08 10.63", "C 0.53 0.45 10.65", "W 4.22 0.55 11.16", "C 2.79 2.20 11.30", "W 0.63 2.36 11.73", "C 4.90 4.02 11.90", "W 2.71 4.22 12.09", "C 1.47 5.77 12.46", "W 4.14 2.39 13.13", "C 5.56 0.82 13.19", "W 1.82 0.62 13.65", "C 1.97 5.22 13.80", "W 4.16 5.12 14.16", "C -0.30 3.42 14.49", "W 1.81 3.27 14.72", "C 3.26 1.62 14.95", "W 5.44 1.47 15.36", "C -0.28 6.16 15.51", "W 1.88 5.96 15.86", "C 3.29 4.32 16.05", "W -0.34 4.15 16.47", "C 1.08 2.48 16.66", "W 3.24 2.32 17.02", "C 4.67 0.66 17.22", "W 1.06 0.50 17.61", "C 1.10 5.17 17.78", "W 3.25 5.00 18.16", "C 4.68 3.34 18.35", "W 1.05 3.18 18.74", "C 2.48 1.52 18.92", "W 4.64 1.36 19.30", "C -1.11 6.02 19.49", "W 1.06 5.86 19.87", "C 2.48 4.20 20.07", "W 4.64 4.04 20.44", "C 0.28 2.38 20.63", "W 2.45 2.21 21.01", "C 3.87 0.55 21.20", "W 0.24 0.38 21.57", "C 0.27 5.07 21.77", "W 2.43 4.90 22.16", "C 3.87 3.23 22.36", "W 0.23 3.09 22.70", "C 1.68 1.40 22.84", "W 3.89 1.24 23.35", "C 3.86 5.88 23.37", "W 0.18 5.78 23.88", "C 1.61 4.12 24.03", "W 3.77 3.97 24.46", "C -0.50 2.31 24.63", "W 1.69 2.11 24.81", "C 2.93 0.56 25.18"]}, "notes_on_the_results": {"doubts": ["On the final mesh the cleaved cell has a force of 0.3 eV/Å left.", "In r²SCAN the cleaved cell is spin-polarised."]}, "run_times": ["search for the boundary's low forms, on the learned potential NEP89 (in LAMMPS) and the learned potential PET-MAD, 2 runs: 871 to 976 s each on 16 vCPUs (Intel Xeon).", "r²SCAN relaxation of the bulk, in our DFT code (2 atoms): 23 s on 16 vCPUs (AMD EPYC).", "r²SCAN relaxation of one form of the boundary, with single points of it and of the perfect crystal, in our DFT code, 3 runs (84 to 88 atoms): 486 to 607 s each on 16 vCPUs (Intel Xeon).", "r²SCAN relaxation of one form of the boundary, with single points of it and of the perfect crystal, in our DFT code (164 atoms): 429 s on 32 vCPUs (AMD EPYC).", "r²SCAN single points of the bicrystal and the perfect crystal, in our DFT code (88 atoms): 1,918 s on 16 vCPUs (Intel Xeon).", "search for the weakest cut, on the learned potential PET-MAD (88 atoms): 87 s on 16 vCPUs (Intel Xeon).", "r²SCAN relaxation and single point of the cleaved cell, in our DFT code, 3 runs (50 to 88 atoms): 32 to 84 s each on one H100.", "PBEsol relaxation of the bulk, in our DFT code (2 atoms): 26 s on 16 vCPUs (AMD EPYC).", "PBEsol single points of the bicrystal and the perfect crystal, in our DFT code (88 atoms): 34 s on one H100.", "PBEsol single point of the cleaved cell, in our DFT code (88 atoms): 26 s on one H100.", "RPBE relaxation of the bulk, in our DFT code (2 atoms): 22 s on 16 vCPUs (AMD EPYC).", "RPBE single points of the bicrystal and the perfect crystal, in our DFT code (88 atoms): 35 s on one H100.", "RPBE single point of the cleaved cell, in our DFT code (88 atoms): 25 s on one H100.", "r²SCAN single points of the bicrystal and the perfect crystal, in our DFT code, 2 runs (84 to 164 atoms): 56 to 69 s each on one H100.", "search for the perfect crystal's weakest flat cut, on the learned potential PET-MAD (50 atoms): 34 s on 8 vCPUs (AMD EPYC)."]}